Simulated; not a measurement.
{"material": "I-42d ZnSiAs₂(110) on R-3m TlErS₂(0001)", "family": "junctions of semiconductors and insulators", "design": {"substrate": "TlErS2", "film": "ZnSiAs2", "fit": 1}, "method": "One abrupt interface between two stoichiometric slabs in vacuum, at 0 K, with the film strained to the substrate. Indices are on the axes of each space group's standard setting. Each crystal was relaxed beforehand in r²SCAN+rVV10 in VASP. The learned potential PET-MAD ranked its faces and endings, and with D3 chose the arrangement, and but for magnetic metals and some other magnets set the film's thinning and inner displacements and each slab's far face, which DFT holds as they are. r²SCAN+rVV10 in our DFT code (PAW, 480 eV, dipole correction) relaxed up to 6 Å on each side of the interface, and the same atoms of each slab alone, for up to three pairs of endings. The values are those of the pair with the highest work of separation less the cost of its two cuts, which is the potential's less what the bare slabs gain in DFT. Band edges are those of the unstrained bulk crystals in HSE06, plus any spin–orbit shift from r²SCAN in VASP, lined up by the atoms' potentials in each slab's middle, and followed to the interface along any field there.", "check_against_measurements": {"summary": "The valence offsets were compared with published measurements on 103 pairs, whatever face was measured, and the conduction offsets on 40, many of them derived from measured gaps. They were 0.91 and 0.93 eV off (root mean square). Half of the valence offsets were within 0.38 eV, but 19 missed by over 1 eV, and the worst by 3.9 eV. Sorted afterwards, those with a face that is said to be made neutral by a partly filled plane, or with a warning of a field, did no better than predicting no change, and those with a gap of over 6 eV were about 1.2 eV off. The work and the dipole are unchecked. About a fifth of the library was added after this comparison: most of its magnets, ordered alloys and semimetals, every crystal of over 24 atoms, and those with Pr, Nd or a noble gas.", "properties": {"valence offset": {"bar": "missed, with a mean error in a change of 0.92 eV, against a bar of 0.35 and 1.76 for predicting no change", "least_change_taken_as_resolved": "0.95 eV"}, "conduction offset": {"bar": "missed, with a mean error in a change of 0.70 eV, against a bar of 0.35 and 1.42 for predicting no change", "least_change_taken_as_resolved": "0.95 eV"}}}, "known_limit": "Where our DFT code holds a lanthanide's 4f shell in the core, it uses pslibrary's PAW files with an added f projector. That projector was set by agreement with VASP, so a repeat in VASP isn't wholly independent. Our DFT code often warns that a k-mesh, which is shifted off Γ, lacks the crystal's symmetry. For 107 bulk crystals with that warning, the HSE06 gaps were within 0.1 eV of VASP's. Its effect on the slabs is untested.", "warnings": ["The 4f electrons of Er are held in the core, as for a trivalent atom, by pslibrary's PAW files with an added f projector that was set by agreement with VASP.", "Nothing tests how far the two crystals would react in time, or whether this interface could be grown. Other faces, endings or oxygen contents can give very different values."], "caution": "Some of these results are doubtful; see the notes after them.", "substrate": {"formula": "TlErS2", "space_group": "R-3m", "lattice_lengths_A": [3.945, 3.945, 22.409], "face": "(0001)", "cells_in_the_ending": 2, "outer_planes_before_relaxing": "Tl, S₂ at 2.3 Å", "on_the_relaxed_bare_face": "each element's outermost atom lies at a depth of 0.0 Å for Tl, 1.9 Å for S and 3.3 Å for Er", "hse06_gap_eV": 1.81, "r2scan_rvv10_gap_without_spin_orbit_coupling_eV": 1.59, "spin_orbit_coupling_included": true, "bare_ionisation_energy_eV": 4.16, "bare_electron_affinity_eV": 2.35}, "film": {"formula": "ZnSiAs2", "space_group": "I-42d", "lattice_lengths_A": [5.592, 5.592, 10.902], "face": "(110)", "cells_in_the_ending": 1, "outer_planes_before_relaxing": "ZnSiAs₂, ZnSiAs₂ at 2.0 Å", "on_the_relaxed_bare_face": "each element's outermost atom lies at a depth of 0.0 Å for As, 0.8 Å for Zn and 0.8 Å for Si", "note": "The lattice lengths are the unstrained crystal's, and the bare levels the strained film's.", "hse06_gap_eV": 1.69, "r2scan_rvv10_gap_without_spin_orbit_coupling_eV": 1.37, "spin_orbit_coupling_included": true, "bare_ionisation_energy_eV": 5.44, "bare_electron_affinity_eV": 3.74}, "fit": "3 cells of ZnSiAs₂(110) on 10 of TlErS₂(0001), with [1-11] along [1-100], in 134.8 Å² and 264 atoms; the film is strained by +3.5% and +0.7% in the plane and −1.1% along its normal", "values": {"valence_offset_eV": -0.56, "conduction_offset_eV": -0.68, "work_of_separation_J_per_m2": 0.3, "shortest_distance_across_A": 2.79, "interface_dipole_eV": 0.71, "alignment": "staggered (type II), with the lower conduction edge in ZnSiAs₂ and the higher valence edge in TlErS₂"}, "standard_errors": {}, "definitions": {"valence_offset_eV": "The film's valence edge less the substrate's.", "conduction_offset_eV": "The film's conduction edge less the substrate's.", "work_of_separation_J_per_m2": "The energy to part the interface into two relaxed slabs, with the film still strained.", "shortest_distance_across_A": "The shortest distance between an atom of the substrate and one of the film.", "interface_dipole_eV": "How far joining raises the film's levels against the substrate's, from where a common vacuum level puts them."}, "search": ["the learned potential PET-MAD, with D3's dispersion, relaxed 32 placings, and has a work of separation of 0.28 J/m² for this one", "TlErS₂(0001) is made neutral by a partly filled outer plane, and ends, before relaxing and in 2 cells of its face, in Tl, S₂ at 2.3 Å", "ZnSiAs₂ ends, before relaxing and in one cell of its face, in ZnSiAs₂, ZnSiAs₂ at 2.0 Å", "the potential has no spin, and was given Y in place of Er"], "other_endings": [], "bonding": "shortest distance across 2.79 Å (Si–Tl, the film's atom first); contacts within 1.17 times their covalent radii and 0.7 Å of both atoms' shortest: Si–Tl 0.7 per nm² at 2.79 Å, Zn–Tl 1.5 per nm² at 2.82–3.04 Å", "structure": {"cell_A": [[-5.918, -3.417, 0.0], [9.863, -17.084, 0.0], [0.0, 0.0, 60.48]], "symbols": "Tl S S Er Er S S Tl Tl S S Er Er S S Tl Tl S S Er Er S S Tl Tl S S Er Er S S Tl Tl S S Er Er S S Tl Tl S S Er Er S S Tl Tl S S Er Er S S Tl Tl S S Er Er S S Tl Tl S S Er Er S S Tl Tl S S Er Er S S Tl Tl S S Er Er S S Tl Tl S S Er Er S S Tl Tl S S Er Er S S Tl Tl S S Er Er S S Tl Tl S S Er Er S S Tl As Zn Si As As Zn Si As As Zn Si As As Zn Si As As Zn Si As As Zn Si As As Zn Si As As Zn Si As As Zn Si As As Zn Si As As Zn Si As As Zn Si As As Zn Si As As Zn Si As As Zn Si As As Zn Si As As Zn Si As As Zn Si As As Zn Si As As Zn Si As As Zn Si As As Zn Si As As Zn Si As As Zn Si As As Zn Si As As Zn Si As As Zn Si As As Zn Si As As Zn Si As As Zn Si As As Zn Si As As Zn Si As As Zn Si As As Zn Si As As Zn Si As As Zn Si As", "substrate_atoms": 120, "positions_from_the_learned_potential_A": [[3.85, -13.72, 7.41], [2.0, -14.79, 9.34], [5.88, -14.82, 9.27], [5.93, -12.52, 10.78], [3.93, -15.95, 10.85], [3.98, -13.64, 12.34], [7.86, -13.68, 12.32], [5.92, -14.81, 14.58], [1.97, -14.81, 14.58], [3.95, -15.94, 16.83], [5.92, -12.53, 16.83], [7.89, -13.67, 18.31], [3.95, -13.67, 18.31], [5.92, -14.81, 19.79], [1.97, -14.81, 19.79], [5.92, -12.53, 22.04], [3.95, -15.94, 22.04], [3.9, -13.66, 24.24], [2.01, -17.06, 24.29], [1.97, -14.82, 25.86], [5.9, -14.8, 25.68], [5.87, -12.6, 27.34], [3.99, -15.85, 27.33], [3.39, -13.24, 29.41], [1.88, -10.3, 7.41], [0.02, -11.37, 9.34], [3.91, -11.41, 9.27], [3.96, -9.1, 10.78], [1.96, -12.53, 10.85], [2.0, -10.23, 12.34], [5.89, -10.26, 12.32], [3.95, -11.39, 14.58], [-0.0, -11.39, 14.58], [1.97, -12.53, 16.83], [3.95, -9.11, 16.83], [5.92, -10.25, 18.31], [1.97, -10.25, 18.31], [3.95, -11.39, 19.79], [-0.0, -11.39, 19.79], [3.95, -9.11, 22.04], [1.97, -12.53, 22.04], [1.98, -10.27, 24.22], [0.01, -13.69, 24.27], [-0.01, -11.39, 25.74], [3.95, -11.4, 25.8], [3.94, -9.1, 27.21], [1.92, -12.47, 27.24], [-1.69, -10.48, 29.2], [-0.09, -6.88, 7.41], [-1.95, -7.95, 9.34], [1.94, -7.99, 9.27], [1.99, -5.68, 10.78], [-0.02, -9.12, 10.85], [0.03, -6.81, 12.34], [3.91, -6.85, 12.32], [1.97, -7.97, 14.58], [-1.97, -7.97, 14.58], [-0.0, -9.11, 16.83], [1.97, -5.69, 16.83], [3.95, -6.83, 18.31], [-0.0, -6.83, 18.31], [1.97, -7.97, 19.79], [-1.97, -7.97, 19.79], [1.97, -5.69, 22.04], [-0.0, -9.11, 22.04], [0.02, -6.83, 24.21], [-1.96, -10.24, 24.2], [-1.95, -7.96, 25.71], [1.99, -8.0, 25.72], [2.05, -5.72, 27.2], [-0.02, -9.05, 27.29], [0.18, -6.5, 29.06], [-2.07, -3.47, 7.41], [-3.92, -4.54, 9.34], [-0.04, -4.57, 9.27], [0.01, -2.27, 10.78], [-1.99, -5.7, 10.85], [-1.94, -3.39, 12.34], [1.94, -3.43, 12.32], [-0.0, -4.56, 14.58], [-3.95, -4.56, 14.58], [-1.97, -5.69, 16.83], [-0.0, -2.28, 16.83], [1.97, -3.42, 18.31], [-1.97, -3.42, 18.31], [-0.0, -4.56, 19.79], [-3.95, -4.56, 19.79], [-0.0, -2.28, 22.04], [-1.97, -5.69, 22.04], [-2.0, -3.43, 24.25], [-3.93, -6.81, 24.23], [-4.0, -4.56, 25.81], [0.01, -4.51, 25.73], [-0.03, -2.33, 27.29], [-1.91, -5.71, 27.26], [-2.36, -3.56, 29.27], [5.83, -17.14, 7.41], [3.97, -18.2, 9.34], [7.85, -18.24, 9.27], [7.9, -15.93, 10.78], [5.9, -19.37, 10.85], [5.95, -17.06, 12.34], [9.83, -17.1, 12.32], [7.89, -18.22, 14.58], [3.95, -18.22, 14.58], [5.92, -19.36, 16.83], [7.89, -15.94, 16.83], [9.86, -17.08, 18.31], [5.92, -17.08, 18.31], [7.89, -18.22, 19.79], [3.95, -18.22, 19.79], [7.89, -15.94, 22.04], [5.92, -19.36, 22.04], [5.9, -17.12, 24.26], [9.83, -17.04, 24.32], [3.96, -18.18, 25.9], [-1.98, -1.17, 25.83], [7.85, -15.92, 27.29], [-3.94, -2.31, 27.29], [6.34, -14.91, 29.2], [4.4, -7.78, 53.07], [0.77, -11.03, 52.32], [4.53, -12.86, 52.28], [2.24, -13.01, 52.8], [5.18, -11.1, 50.87], [3.96, -8.91, 50.89], [1.63, -14.15, 50.82], [1.54, -9.38, 50.73], [2.17, -12.83, 48.88], [4.6, -12.41, 48.83], [1.0, -10.72, 48.84], [-1.35, -11.14, 48.81], [1.6, -9.43, 46.94], [1.65, -14.12, 46.89], [3.94, -9.0, 46.89], [5.14, -11.09, 46.84], [-1.43, -11.09, 44.98], [1.0, -10.7, 44.93], [4.6, -12.42, 44.94], [2.25, -12.85, 44.89], [5.21, -11.14, 43.03], [3.96, -8.99, 42.98], [1.64, -14.13, 42.97], [1.53, -9.38, 42.93], [2.18, -12.8, 41.07], [4.61, -12.41, 41.02], [0.98, -10.71, 41.03], [-1.36, -11.14, 40.98], [1.6, -9.43, 39.11], [1.65, -14.12, 39.07], [3.94, -9.0, 39.06], [5.14, -11.09, 39.02], [-1.43, -11.09, 37.16], [1.0, -10.7, 37.11], [4.6, -12.42, 37.12], [2.25, -12.85, 37.06], [5.23, -11.14, 35.18], [3.94, -9.02, 35.19], [1.67, -14.14, 35.16], [1.51, -9.41, 35.11], [2.22, -12.79, 33.26], [4.65, -12.3, 33.09], [0.98, -10.72, 33.19], [-1.38, -11.1, 33.18], [1.57, -9.62, 31.17], [1.52, -14.42, 31.61], [3.87, -9.32, 31.63], [5.11, -11.08, 30.93], [-2.84, -4.36, 53.07], [-0.54, -4.2, 52.32], [3.22, -6.02, 52.28], [0.92, -6.18, 52.8], [-2.05, -7.69, 50.87], [-3.27, -5.49, 50.89], [0.31, -7.31, 50.82], [0.23, -2.55, 50.73], [0.86, -5.99, 48.88], [-2.64, -8.99, 48.83], [-0.31, -3.89, 48.84], [-2.67, -4.3, 48.81], [0.28, -2.6, 46.94], [0.34, -7.29, 46.89], [-3.29, -5.58, 46.89], [-2.09, -7.67, 46.84], [-2.75, -4.25, 44.98], [-0.32, -3.87, 44.93], [-2.63, -9.0, 44.94], [0.94, -6.02, 44.89], [-2.02, -7.72, 43.03], [-3.28, -5.58, 42.98], [0.33, -7.29, 42.97], [0.21, -2.55, 42.93], [0.87, -5.96, 41.07], [-2.62, -9.0, 41.02], [-0.33, -3.87, 41.03], [-2.68, -4.31, 40.98], [0.28, -2.6, 39.11], [0.34, -7.29, 39.07], [-3.29, -5.58, 39.06], [-2.09, -7.67, 39.02], [-2.75, -4.25, 37.16], [-0.32, -3.87, 37.11], [-2.63, -9.0, 37.12], [0.94, -6.02, 37.06], [-2.02, -7.72, 35.21], [-3.3, -5.59, 35.19], [0.33, -7.31, 35.17], [0.2, -2.57, 35.12], [0.84, -5.99, 33.27], [-2.66, -8.96, 33.2], [-0.34, -3.89, 33.2], [-2.7, -4.26, 33.18], [0.26, -2.73, 31.2], [0.08, -7.64, 31.66], [-3.37, -5.95, 31.68], [-2.29, -7.82, 31.03], [5.71, -14.61, 53.07], [8.0, -14.45, 52.32], [-4.02, -2.61, 52.28], [9.47, -16.43, 52.8], [6.5, -17.94, 50.87], [5.28, -15.74, 50.89], [8.86, -17.56, 50.82], [2.86, -16.21, 50.73], [3.49, -19.66, 48.88], [5.91, -19.24, 48.83], [2.32, -17.55, 48.84], [5.88, -14.55, 48.81], [2.91, -16.27, 46.94], [8.89, -17.54, 46.89], [5.26, -15.84, 46.89], [6.46, -17.92, 46.84], [5.8, -14.51, 44.98], [2.31, -17.54, 44.93], [5.92, -19.25, 44.94], [3.57, -19.68, 44.89], [6.53, -17.97, 43.03], [5.27, -15.83, 42.98], [8.88, -17.54, 42.97], [2.84, -16.21, 42.93], [3.5, -19.63, 41.07], [5.93, -19.25, 41.02], [2.3, -17.54, 41.03], [5.87, -14.56, 40.98], [2.91, -16.27, 39.11], [8.89, -17.54, 39.07], [5.26, -15.84, 39.06], [6.46, -17.92, 39.02], [5.8, -14.51, 37.16], [2.31, -17.54, 37.11], [5.92, -19.25, 37.12], [3.57, -19.68, 37.06], [6.54, -17.96, 35.2], [5.26, -15.82, 35.16], [8.89, -17.54, 35.16], [2.84, -16.24, 35.1], [3.52, -19.63, 33.26], [5.93, -19.17, 33.16], [2.3, -17.55, 33.17], [5.85, -14.51, 33.13], [2.9, -16.45, 31.14], [-1.22, -0.76, 31.67], [5.25, -16.15, 31.52], [6.35, -18.08, 31.0]], "relaxed_positions_A": [[3.85, -13.72, 7.41], [2.0, -14.79, 9.34], [5.88, -14.82, 9.27], [5.93, -12.52, 10.78], [3.93, -15.95, 10.85], [3.98, -13.64, 12.34], [7.86, -13.68, 12.32], [5.92, -14.81, 14.58], [1.97, -14.81, 14.58], [3.95, -15.94, 16.83], [5.92, -12.53, 16.83], [7.89, -13.67, 18.31], [3.95, -13.67, 18.31], [5.92, -14.81, 19.79], [1.97, -14.81, 19.79], [5.92, -12.53, 22.04], [3.95, -15.94, 22.04], [3.89, -13.66, 24.28], [2.0, -17.07, 24.32], [1.96, -14.83, 25.86], [5.89, -14.81, 25.66], [5.88, -12.62, 27.32], [3.98, -15.88, 27.29], [3.28, -13.22, 29.44], [1.88, -10.3, 7.41], [0.02, -11.37, 9.34], [3.91, -11.41, 9.27], [3.96, -9.1, 10.78], [1.96, -12.53, 10.85], [2.0, -10.23, 12.34], [5.89, -10.26, 12.32], [3.95, -11.39, 14.58], [0.0, -11.39, 14.58], [1.97, -12.53, 16.83], [3.95, -9.11, 16.83], [5.92, -10.25, 18.31], [1.97, -10.25, 18.31], [3.95, -11.39, 19.79], [0.0, -11.39, 19.79], [3.95, -9.11, 22.04], [1.97, -12.53, 22.04], [1.98, -10.27, 24.28], [0.0, -13.7, 24.32], [-0.02, -11.4, 25.74], [3.94, -11.41, 25.81], [3.94, -9.11, 27.2], [1.91, -12.49, 27.21], [-1.65, -10.52, 29.19], [-0.09, -6.88, 7.41], [-1.95, -7.95, 9.34], [1.94, -7.99, 9.27], [1.99, -5.68, 10.78], [-0.02, -9.12, 10.85], [0.03, -6.81, 12.34], [3.91, -6.85, 12.32], [1.97, -7.97, 14.58], [-1.97, -7.97, 14.58], [0.0, -9.11, 16.83], [1.97, -5.69, 16.83], [3.95, -6.83, 18.31], [0.0, -6.83, 18.31], [1.97, -7.97, 19.79], [-1.97, -7.97, 19.79], [1.97, -5.69, 22.04], [0.0, -9.11, 22.04], [0.01, -6.84, 24.27], [-1.97, -10.24, 24.26], [-1.95, -7.95, 25.73], [1.99, -8.0, 25.73], [2.05, -5.72, 27.18], [-0.02, -9.07, 27.26], [0.22, -6.51, 29.06], [-2.07, -3.47, 7.41], [-3.92, -4.54, 9.34], [-0.04, -4.57, 9.27], [0.01, -2.27, 10.78], [-1.99, -5.7, 10.85], [-1.94, -3.39, 12.34], [1.94, -3.43, 12.32], [0.0, -4.56, 14.58], [-3.95, -4.56, 14.58], [-1.97, -5.69, 16.83], [0.0, -2.28, 16.83], [1.97, -3.42, 18.31], [-1.97, -3.42, 18.31], [0.0, -4.56, 19.79], [-3.95, -4.56, 19.79], [0.0, -2.28, 22.04], [-1.97, -5.69, 22.04], [-2.01, -3.44, 24.3], [-3.94, -6.81, 24.29], [-4.01, -4.56, 25.83], [0.0, -4.52, 25.74], [-0.05, -2.34, 27.28], [-1.91, -5.72, 27.25], [-2.23, -3.47, 29.2], [5.83, -17.14, 7.41], [3.97, -18.2, 9.34], [7.85, -18.24, 9.27], [7.9, -15.93, 10.78], [5.9, -19.37, 10.85], [5.95, -17.06, 12.34], [9.83, -17.1, 12.32], [7.89, -18.22, 14.58], [3.95, -18.22, 14.58], [5.92, -19.36, 16.83], [7.89, -15.94, 16.83], [9.86, -17.08, 18.31], [5.92, -17.08, 18.31], [7.89, -18.22, 19.79], [3.95, -18.22, 19.79], [7.89, -15.94, 22.04], [5.92, -19.36, 22.04], [5.9, -17.12, 24.3], [9.82, -17.06, 24.37], [3.95, -18.19, 25.88], [-1.99, -1.18, 25.83], [7.83, -15.93, 27.27], [-3.96, -2.3, 27.25], [6.17, -14.98, 29.1], [4.42, -7.76, 53.04], [0.79, -11.02, 52.29], [4.55, -12.85, 52.25], [2.26, -13.0, 52.78], [5.21, -11.09, 50.84], [3.98, -8.9, 50.86], [1.65, -14.14, 50.79], [1.57, -9.37, 50.7], [2.19, -12.82, 48.86], [4.62, -12.4, 48.81], [1.02, -10.71, 48.81], [-1.33, -11.12, 48.78], [1.62, -9.42, 46.91], [1.68, -14.11, 46.87], [3.97, -8.99, 46.86], [5.16, -11.08, 46.82], [-1.41, -11.08, 44.96], [1.02, -10.69, 44.9], [4.62, -12.41, 44.91], [2.28, -12.84, 44.86], [5.23, -11.13, 43.0], [3.98, -8.98, 42.96], [1.67, -14.12, 42.95], [1.55, -9.37, 42.9], [2.2, -12.79, 41.04], [4.64, -12.4, 40.99], [1.01, -10.7, 41.0], [-1.34, -11.13, 40.95], [1.62, -9.42, 39.09], [1.68, -14.11, 39.04], [3.97, -8.99, 39.04], [5.16, -11.08, 38.99], [-1.41, -11.08, 37.13], [1.02, -10.69, 37.08], [4.62, -12.41, 37.09], [2.28, -12.84, 37.04], [5.26, -11.13, 35.16], [3.95, -9.01, 35.17], [1.69, -14.12, 35.14], [1.52, -9.39, 35.08], [2.24, -12.77, 33.24], [4.67, -12.28, 33.04], [1.0, -10.72, 33.16], [-1.36, -11.08, 33.16], [1.59, -9.61, 31.15], [1.52, -14.44, 31.6], [3.89, -9.33, 31.66], [5.12, -11.05, 30.85], [-2.82, -4.35, 53.04], [-0.52, -4.18, 52.29], [3.24, -6.01, 52.25], [0.95, -6.17, 52.78], [-2.03, -7.68, 50.84], [-3.25, -5.48, 50.86], [0.33, -7.3, 50.79], [0.25, -2.54, 50.7], [0.88, -5.98, 48.86], [-2.61, -8.98, 48.81], [-0.29, -3.88, 48.81], [-2.65, -4.29, 48.78], [0.3, -2.59, 46.91], [0.36, -7.28, 46.87], [-3.27, -5.57, 46.86], [-2.07, -7.66, 46.82], [-2.73, -4.24, 44.96], [-0.3, -3.86, 44.9], [-2.61, -8.99, 44.91], [0.96, -6.01, 44.86], [-2.0, -7.71, 43.0], [-3.26, -5.57, 42.96], [0.35, -7.28, 42.95], [0.23, -2.54, 42.9], [0.89, -5.95, 41.04], [-2.6, -8.99, 40.99], [-0.31, -3.86, 41.0], [-2.66, -4.3, 40.95], [0.3, -2.59, 39.09], [0.36, -7.28, 39.04], [-3.27, -5.57, 39.04], [-2.07, -7.66, 38.99], [-2.73, -4.24, 37.13], [-0.3, -3.86, 37.08], [-2.61, -8.99, 37.09], [0.96, -6.01, 37.04], [-2.0, -7.71, 35.19], [-3.29, -5.58, 35.16], [0.34, -7.29, 35.15], [0.2, -2.56, 35.09], [0.85, -5.99, 33.25], [-2.66, -8.94, 33.18], [-0.32, -3.89, 33.18], [-2.67, -4.24, 33.15], [0.3, -2.73, 31.21], [0.07, -7.65, 31.64], [-3.35, -6.0, 31.79], [-2.29, -7.83, 31.0], [5.73, -14.6, 53.04], [8.03, -14.44, 52.29], [-3.99, -2.59, 52.25], [9.49, -16.42, 52.78], [6.52, -17.93, 50.84], [5.3, -15.73, 50.86], [8.88, -17.55, 50.79], [2.88, -16.2, 50.7], [3.51, -19.65, 48.86], [5.93, -19.23, 48.81], [2.34, -17.54, 48.81], [5.9, -14.54, 48.78], [2.93, -16.26, 46.91], [8.91, -17.53, 46.87], [5.28, -15.82, 46.86], [6.48, -17.91, 46.82], [5.82, -14.49, 44.96], [2.33, -17.53, 44.9], [5.94, -19.24, 44.91], [3.59, -19.67, 44.86], [6.55, -17.96, 43.0], [5.29, -15.82, 42.96], [8.9, -17.53, 42.95], [2.86, -16.2, 42.9], [3.52, -19.62, 41.04], [5.95, -19.24, 40.99], [2.32, -17.53, 41.0], [5.89, -14.55, 40.95], [2.93, -16.26, 39.09], [8.91, -17.53, 39.04], [5.28, -15.82, 39.04], [6.48, -17.91, 38.99], [5.82, -14.49, 37.13], [2.33, -17.53, 37.08], [5.94, -19.24, 37.09], [3.59, -19.67, 37.04], [6.55, -17.96, 35.17], [5.28, -15.81, 35.12], [8.9, -17.53, 35.13], [2.85, -16.22, 35.07], [3.52, -19.61, 33.24], [5.94, -19.14, 33.09], [2.32, -17.53, 33.14], [5.88, -14.48, 33.11], [2.91, -16.44, 31.12], [-1.21, -0.76, 31.64], [5.27, -16.11, 31.48], [6.36, -18.06, 30.93]], "largest_force_eV_per_A": 0.073}, "notes_on_the_results": {"warnings": ["TlErS₂'s bare levels, and so the dipole, are those of its partly filled plane, and may be far from a real surface's. So may the line-up, where the crystals hardly bond.", "The joined cell has rearranged, moving an atom of Tl in TlErS₂ by 3.6 Å, and another search could end elsewhere.", "Alone, the slab of TlErS₂ has rearranged, moving an atom of Tl by 3.9 Å, much as in the joined cell. Its bare levels are that slab's, and the work is measured against it."]}, "run_times": ["structure search with the learned potential PET-MAD and D3 (264 atoms): 401 s on 16 vCPUs (AMD EPYC).", "r²SCAN+rVV10 potentials and edges of a bulk crystal in our DFT code, 2 runs (4 to 8 atoms): 5 to 8 s each on 16 vCPUs (AMD EPYC).", "HSE06 band edges of a bulk crystal in our DFT code (4 atoms): 23 s on 16 vCPUs (AMD EPYC).", "HSE06 band edges of a bulk crystal in our DFT code (8 atoms): 18 s on 16 vCPUs (Intel Xeon).", "r²SCAN+rVV10 relaxation of a slab in our DFT code, 3 runs (120 to 264 atoms): 324 to 1,993 s each on 16 vCPUs (Intel Xeon).", "r²SCAN+rVV10 single point of a slab in our DFT code (264 atoms): 367 s on 60 vCPUs (Intel Xeon).", "r²SCAN+rVV10 single point of a slab in our DFT code, 2 runs (120 to 144 atoms): 146 to 193 s each on 16 vCPUs (Intel Xeon)."]}